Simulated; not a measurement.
{"formula": "Rb2PtO2", "space_group": "I4/mmm", "property": "Bader charges", "method": {"name": "r²SCAN, with Bader's analysis of the density", "program": "our DFT code", "known_error": "In our tests on over 100 crystals, our DFT code's and VASP's mean charges of an element differed by 0.01 e in the median, and by about 0.3 e at most, in perchlorates, where our DFT code's match a calculation with all the electrons."}, "notes": ["A Bader charge is not an oxidation state: in a salt it's usually smaller, and in an alloy it also counts how the atoms share the space.", "Our own script averages the atoms' charges, and gives any maximum of the density on a bond between two like atoms of a non-metal or metalloid to those atoms.", "The values leave out spin–orbit coupling.", "The remaining notes are on the crystal's structure and ground state.", "With spin–orbit coupling a gap in r²SCAN is usually too narrow, so it needn't be nearer the real one than the gap without.", "The magnetic orders were compared without spin–orbit coupling, which is strong on Pt, and can change which is lowest.", "r²SCAN can choose the wrong magnetic order, or give one to a crystal that really has none."], "caution": "The crystal's structure or ground state is in some doubt; see the notes after the results.", "structure": {"cell": {"a": 4.237, "c": 13.377}, "sites": [["Rb", "4e", 0, 0, 0.3517], ["Pt", "2a", 0, 0, 0], ["O", "4e", 0, 0, 0.1379]], "relaxed_in": "r²SCAN", "starting_structure": "a guess, made by putting other elements into another crystal's structure, and relaxing or resizing it with learned potentials"}, "values": {"mean_charges_e": {"Rb": 0.84, "Pt": 0.38, "O": -1.03}, "mean_basin_volumes_Å3": {"Rb": 26.9, "Pt": 30.4, "O": 17.8}}, "ground_state": {"method": "r²SCAN", "program": "our DFT code", "energy_above_hull_meV_per_atom": 0, "magnetic_order": "antiferromagnetic"}, "notes_on_the_results": {"notes": ["The remaining notes are on the crystal's structure and ground state.", "Learned potentials relaxed some other structures of this formula and put them higher, and DFT didn't calculate them, so one may still be lower.", "Without a U, the gap in r²SCAN of a compound with moments on an open d shell can be several times too narrow."]}, "run_times": {"this_property": ["Our DFT code, r²SCAN single point with Bader charges (10 atoms, 200 k-points, spin-polarised): 67 s on 4 vCPUs (Intel Xeon)."]}}